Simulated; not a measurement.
{"property": "nucleation of a metal on a surface: a small cluster, flat against heaped", "metal": "Ir", "atoms": 4, "substrate": "α-cristobalite SiO₂(101) with 4.9 Si–CH₃ per nm²", "series": ["Ir clusters on α-cristobalite SiO₂(101) with 4.9 Si–CH₃ per nm², by the number of atoms", "Clusters of 4 atoms on α-cristobalite SiO₂(101) with 4.9 Si–CH₃ per nm², by the metal", "Clusters of 4 Ir atoms, by the substrate"], "slab": "The slab was cut from the bulk crystal, with two sheets of tetrahedra. Its lowest layers are held at the bulk's places, and their cut bonds are capped with H. Its top was annealed with the learned potential PET-MAD-S 1.6, and r²SCAN+rVV10 then chose among several forms. Its cell has 128 atoms.", "method": "Plane-wave PAW DFT, with a dipole correction, a 2×2 k-mesh and 0.03 eV of Gaussian smearing, from which the energies are extrapolated to none. r²SCAN+rVV10 (cutoff 570 eV) chose the structures. PBEsol (510 eV) and rev-vdW-DF2 (510 eV) relaxed those again wherever they give a value, with no wider search. All are on r²SCAN+rVV10's lattice. HSE06+D3(BJ) (510 eV) gives single points on r²SCAN+rVV10's structures. In the DFT code each final energy had a search for lower electronic states with collinear spins, which doesn't try every magnetic order. There is no spin–orbit, zero-point or thermal term, and no vibrations were calculated. The free atom is in each method's lowest state, which needn't be the real atom's.", "search": "The learned potentials PET-MAD-S v1.6.0 and PET-OMat-S v1.0.0 (with D3) and a third one relaxed 490 random, grown and altered starts, and any that split or came within 4.3 Å of its periodic image was dropped. r²SCAN+rVV10 at 450 eV on a 1×1 k-mesh shifted off Γ began to relax 22 of their low structures, and went on with 7, of which 4 had the full settings. A potential also chose some of the relaxations' steps, but every structure here ends on DFT's own forces (at most 0.06 eV/Å, or 0.08 in the other relaxed methods).", "definitions": "A cluster is heaped if an atom sits on top of others, or stands over 1.2 Å above one and clearly further from the slab, so an upright one counts. Any other is called flat, and can be tilted, puckered or even three-dimensional. Either may be a saddle. One under which a bond of the slab has parted counts apart, as reacted. Reactions, alloying and defects weren't searched for. But for their difference, the energies are of the lower of flat and heaped, and a positive binding is a gain.", "known_errors": "This method missed our own marks against measurements. In r²SCAN+rVV10, dimers' binding on metals had a median error of 47% (0.09 eV; always guessing the measured median gives 34%), too strong in 6 of 14, with the right sign in 10 of 11 changes over 0.1 eV. Lone atoms' binding, nearly all on metals, had a median error of 26% (0.53 eV; always guessing the measured median gives 15%), too strong in 21 of 26, with the right sign in 48 of 62 changes over 0.1 eV. Whether the flat cluster of six is the lower gave the observed wetting in 50 of 59 pairs, and wrongly said 'wets' in 9 and 'does not wet' in 0, while guessing that metals alone are wetted gets 50. No nitride, silica or passivated face was among these. A search of twice the effort from another seed, on 25 random pairs of this sort, ended over 0.1 eV lower for 8 of 129 structures and as much higher for 1 (by at most 1.2 eV, or 11% of that one's binding against free atoms). It found 6 forms that the first hadn't, and missed 3. With a denser mesh (and a metal one layer thicker) or a wider sheet, the binding per atom of 12 clusters of four against free atoms moved by at most 0.09 eV (2%). Heaped less flat moved by at most 0.11 eV (10% of its mean size), but for one case whose new search missed the lowest heap, by 2.0 eV.", "doubts": ["Some of these results are doubtful; see the notes after them."], "energies_eV": {"heaped less flat, for the whole cluster (positive if flat is lower)": {"r²SCAN+rVV10": -1.59, "HSE06+D3(BJ)": -1.4}, "binding per atom, against lone adatoms": {"r²SCAN+rVV10": 3.17, "PBEsol": 3.98, "rev-vdW-DF2": 3.63, "HSE06+D3(BJ)": 2.74}, "binding of the last atom, against a lone adatom": {"r²SCAN+rVV10": 4.51, "rev-vdW-DF2": 5.17}, "energy per atom over the bulk metal": {"r²SCAN+rVV10": 3.78, "PBEsol": 3.85, "rev-vdW-DF2": 3.62}, "binding per atom, against free atoms": {"r²SCAN+rVV10": 3.8, "PBEsol": 4.52, "rev-vdW-DF2": 4.09, "HSE06+D3(BJ)": 3.31}, "binding against two clusters, of 2 and 2 atoms": {"r²SCAN+rVV10": 4.68, "PBEsol": 5.45, "rev-vdW-DF2": 4.82, "HSE06+D3(BJ)": 3.99}}, "agreement_on_the_sign": {"heaped less flat, for the whole cluster (positive if flat is lower)": "all 2 methods agree", "binding per atom, against lone adatoms": "all 4 methods agree"}, "changes_of_form": ["In PBEsol the flat cluster reacted with the surface.", "In rev-vdW-DF2 the flat cluster became heaped."], "reacted_over_the_lowest_intact_in_r²SCAN+rVV10_eV": -1.92, "structures_in_r²SCAN+rVV10": {"surface_cell_ang": [[12.86, 0.0], [-2.05, 12.69]], "flat": {"shape": "planar", "raised_atoms": 0, "distances_between_neighbours_ang": [2.39, 2.39, 2.44, 2.44, 2.48], "each_atom's_nearest_in_the_slab_ang": ["H 1.96, H 2.22, C 2.47", "H 1.75, C 2.28", "H 2.01, C 2.66", "H 2.06, C 2.58"], "heights_over_the_clean_slab's_highest_atom_but_H_ang": [1.18, 0.65, 0.94, 0.99], "largest_move_of_a_slab_atom_but_H_ang": 0.39, "bader_charge_e": -0.01, "atoms'_Hirshfeld_moments_muB": [0.8, 0.7, 1.3, 1.0], "moment_of_the_cell_muB": 4.0, "highest_filled_and_lowest_empty_level_on_the_mesh_from_the_vacuum_eV": [-4.45, -3.84], "binding_within_the_cluster_lifted_off_and_frozen_eV": 12.58, "binding_of_that_frozen_cluster_to_the_slab_eV": 1.03, "distance_to_its_periodic_image_ang": 8.7, "atoms_from_its_middle_ang": ["Ir -2.05 0.13 0.24", "Ir -0.13 -1.19 -0.29", "Ir 2.10 -0.15 0.00", "Ir 0.08 1.21 0.05"], "nearest_slab_atoms_ang": ["H -0.30 -2.88 0.15", "H -3.54 -0.65 -0.77", "H 3.53 0.16 -1.38", "H 1.64 2.25 -0.81", "H -4.00 1.09 -0.22", "C -0.47 -3.34 -0.98", "H 0.14 3.26 -1.22", "C -4.25 0.23 -0.87", "H 4.01 -1.54 -0.84", "C 1.15 2.95 -1.54", "C 4.36 -0.61 -1.33", "Si -0.43 -2.47 -2.63", "O 0.97 -1.67 -2.81", "H -1.43 -3.83 -0.85", "H 0.33 -4.09 -0.95", "H 5.19 -0.20 -0.75", "O -1.75 -1.65 -3.10", "H -5.22 -0.14 -0.53", "H 3.98 2.51 -0.89"]}, "heaped": {"shape": "planar", "raised_atoms": 2, "distances_between_neighbours_ang": [2.28, 2.29, 2.31, 2.32, 3.24, 3.26], "each_atom's_nearest_in_the_slab_ang": ["H 3.02", "O 2.19", "O 2.15", "H 3.40"], "heights_over_the_clean_slab's_highest_atom_but_H_ang": [2.16, 0.15, -0.06, 2.35], "largest_move_of_a_slab_atom_but_H_ang": 0.44, "bader_charge_e": -0.06, "atoms'_Hirshfeld_moments_muB": [0.7, 0.2, -0.4, 1.4], "moment_of_the_cell_muB": 2.0, "highest_filled_and_lowest_empty_level_on_the_mesh_from_the_vacuum_eV": [-4.23, -3.51], "binding_within_the_cluster_lifted_off_and_frozen_eV": 13.53, "binding_of_that_frozen_cluster_to_the_slab_eV": 1.67, "distance_to_its_periodic_image_ang": 10.9, "atoms_from_its_middle_ang": ["Ir 1.10 -0.64 1.01", "Ir -1.11 0.63 -1.00", "Ir 0.60 -0.92 -1.21", "Ir -0.59 0.92 1.20"], "nearest_slab_atoms_ang": ["O 1.37 -2.09 -2.84", "O -2.26 0.94 -2.84", "H 2.00 1.50 -0.94", "Si 0.08 -3.18 -2.82", "H -3.17 -1.38 -0.91", "H 0.87 2.72 -1.47", "H -0.53 -3.62 -0.45", "O -1.24 -2.37 -3.30", "Si -1.29 1.74 -3.95", "H -4.19 0.00 -0.50", "O 0.18 1.09 -3.90", "C -4.00 -0.76 -1.26", "Si -3.63 -0.02 -2.90", "O 2.59 0.14 -3.59", "C -0.07 -4.17 -1.27", "Si 2.40 -1.41 -3.96"]}, "reacted": {"shape": "planar", "distances_between_neighbours_ang": [2.3, 2.33, 2.34, 2.35, 3.27], "each_atom's_nearest_in_the_slab_ang": ["H 2.82", "H 1.57, C 2.05", "C 2.04, Si 2.28", "H 1.78, C 2.34"], "heights_over_the_clean_slab's_highest_atom_but_H_ang": [1.04, 0.88, 0.55, 0.36], "slab_bonds_parted": {"C–H": 1, "C–Si": 1}, "largest_move_of_a_slab_atom_but_H_ang": 2.04, "bader_charge_e": -0.15, "atoms'_Hirshfeld_moments_muB": [0.6, -0.3, 0.2, -0.6], "moment_of_the_cell_muB": 0.0, "highest_filled_and_lowest_empty_level_on_the_mesh_from_the_vacuum_eV": [-4.88, -4.11], "distance_to_its_periodic_image_ang": 10.4, "atoms_from_its_middle_ang": ["Ir 0.96 1.31 0.33", "Ir -1.31 0.94 0.17", "Ir 1.34 -0.95 -0.16", "Ir -0.98 -1.30 -0.35"], "nearest_slab_atoms_ang": ["H -2.23 1.19 1.42", "H -2.42 -2.31 -0.06", "C 2.70 -2.44 0.09", "C -2.74 2.10 -0.74", "Si 1.58 -0.52 -2.38", "C -2.98 -2.25 -1.11", "H -3.54 1.36 -0.89", "H 3.65 -1.88 0.16", "H 2.52 -2.97 1.03", "H -3.16 2.88 -0.11", "H 2.79 -3.15 -0.73", "H 2.35 3.55 -0.65", "H -3.72 -1.45 -1.01", "O 2.99 0.30 -2.45", "Si -2.44 -2.40 -2.89", "H -3.51 -3.20 -0.94", "Si -2.22 2.66 -2.41", "O 0.38 0.38 -3.02", "O 1.69 -1.81 -3.37", "O -1.71 -1.17 -3.62"]}}, "states_in_HSE06+D3(BJ)": {"flat": {"moment_of_the_cell_muB": 4.0, "highest_filled_and_lowest_empty_level_on_the_mesh_from_the_vacuum_eV": [-4.79, -3.31]}, "heaped": {"moment_of_the_cell_muB": 2.0, "highest_filled_and_lowest_empty_level_on_the_mesh_from_the_vacuum_eV": [-4.66, -3.03]}, "clean slab": {"band_edges_from_the_vacuum_on_a_2x2_mesh_through_Gamma_eV": [-8.12, -0.72]}, "D3's_part_of_heaped_less_flat_which_can_jump_with_coordination_eV": 0.04}, "lone_adatom": {"binding_against_the_free_atom_eV": {"r²SCAN+rVV10": 0.63, "PBEsol": 0.54, "rev-vdW-DF2": 0.46, "HSE06+D3(BJ)": 0.57}, "in_r²SCAN+rVV10": {"each_atom's_nearest_in_the_slab_ang": ["O 2.36"], "heights_over_the_clean_slab's_highest_atom_but_H_ang": [0.51], "largest_move_of_a_slab_atom_but_H_ang": 0.15, "bader_charge_e": -0.02, "atoms'_Hirshfeld_moments_muB": [2.8], "moment_of_the_cell_muB": 3.0, "highest_filled_and_lowest_empty_level_on_the_mesh_from_the_vacuum_eV": [-4.83, -3.32]}}, "free_atom's_unpaired_electrons": {"r²SCAN+rVV10": 3.0, "PBEsol": 3.0, "rev-vdW-DF2": 3.0, "HSE06+D3(BJ)": 3.0}, "bulk_metal_cohesive_energy_eV": {"r²SCAN+rVV10": 7.58, "PBEsol": 8.38, "rev-vdW-DF2": 7.71}, "clean_slab_in_r²SCAN+rVV10": {"band_edges_from_the_vacuum_on_a_2x2_mesh_through_Gamma_eV": [-7.33, -0.64]}, "other_runs": "Those of the lone adatom, the clean slab and the other references are in this pair's record of two atoms, and each smaller cluster's in its own.", "notes_on_the_results": {"doubts": ["With 1, 2, 3 and 4 Ir a reacted structure lies lower in r²SCAN+rVV10, so the intact ones that the energies use are only metastable."]}, "run_times": ["relaxations with a learned potential, and not DFT, 4 runs (132 atoms): 1 to 24 s each on one shared H100.", "search for a cluster's structures on the learned potential PET-MAD-S v1.6.0 (132 atoms): 1,264 s on 8 vCPUs (AMD EPYC).", "search for a cluster's structures on the learned potential PET-OMat-S v1.0.0 (132 atoms): 1,483 s on 8 vCPUs (AMD EPYC).", "r²SCAN+rVV10 points of a first look at a cluster (first steps chosen on PET-MAD-S v1.6.0, corrected to them), in the DFT code, 3 runs (132 atoms): 252 to 385 s each on 8 vCPUs (AMD EPYC, AMD EPYC 9755).", "r²SCAN+rVV10 points of a first look at a cluster (first steps chosen on PET-OMat-S v1.0.0, corrected to them), in the DFT code, 11 runs (132 atoms): 193 to 523 s each on 8 vCPUs (AMD EPYC, AMD EPYC 9755, Intel Xeon).", "r²SCAN+rVV10 points of a first look at a cluster, in the DFT code, 8 runs (132 atoms): 249 to 1,141 s each on 8 vCPUs (AMD EPYC, AMD EPYC 9755, Intel Xeon).", "r²SCAN+rVV10 points that relax a cluster (first steps chosen on PET-OMat-S v1.0.0, corrected to them), in the DFT code, 4 runs (132 atoms): 667 to 2,661 s each on 8 vCPUs (AMD EPYC, AMD EPYC 9755, Intel Xeon).", "r²SCAN+rVV10 points that relax a cluster, in the DFT code, 2 runs (132 atoms): 312 to 464 s each on 8 vCPUs (AMD EPYC 9755, Intel Xeon).", "r²SCAN+rVV10 points that relax a cluster (first steps chosen on PET-MAD-S v1.6.0, corrected to them), in the DFT code (132 atoms): 973 s on 8 vCPUs (Intel Xeon).", "r²SCAN+rVV10 points that relax a cluster, with the search for lower states (first steps chosen on PET-OMat-S v1.0.0, corrected to them), in the DFT code (132 atoms): 1,174 s on 16 vCPUs (Intel Xeon 6975P-C).", "r²SCAN+rVV10 points that relax a cluster, with the search for lower states, in the DFT code, 2 runs (132 atoms): 724 to 3,864 s each on 16 vCPUs (AMD EPYC).", "r²SCAN+rVV10 points that relax a cluster, with the search for lower states (first steps chosen on PET-MAD-S v1.6.0, corrected to them), in the DFT code (132 atoms): 463 s on 16 vCPUs (AMD EPYC).", "PBEsol points that relax a cluster, with the search for lower states (first steps chosen on PET-OMat-S v1.0.0, corrected to them), in the DFT code (132 atoms): 1,080 s on 16 vCPUs (Intel Xeon).", "rev-vdW-DF2 points that relax a cluster, with the search for lower states (first steps chosen on PET-OMat-S v1.0.0, corrected to them), in the DFT code (132 atoms): 1,359 s on 16 vCPUs (AMD EPYC).", "HSE06+D3(BJ) single point of a cluster on its slab, with the search for lower states, in the DFT code (132 atoms): 3,350 s on 32 vCPUs (AMD EPYC).", "r²SCAN+rVV10 single points of a cluster lifted off its slab, with the search for lower states, in the DFT code, 2 runs (4 atoms): 225 to 633 s each on 8 vCPUs (AMD EPYC 9755).", "PBEsol points that relax a cluster, with the search for lower states, in the DFT code (132 atoms): 424 s on 16 vCPUs (Intel Xeon).", "rev-vdW-DF2 points that relax a cluster, with the search for lower states, in the DFT code (132 atoms): 919 s on 16 vCPUs (AMD EPYC 9755).", "HSE06+D3(BJ) single point of a cluster on its slab, with the search for lower states, in the DFT code (132 atoms): 188 s on one H100."]}